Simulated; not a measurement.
{"formula": "LaNiPdSn2", "space_group": "P4/nmm", "property": "plasma frequency and Fermi velocity", "method": {"name": "r²SCAN", "program": "The DFT code and BoltzTraP2 26.3.1", "known_error": "In our tests on 28 metals, its plasma frequencies missed the measured ones by 13% in the median and were mostly too high, most of all in the magnets Fe and FeSn, at 1.7 and 2.6 times the measured."}, "notes": ["BoltzTraP2 interpolated the bands from 605 irreducible k-points. The sums over the Fermi surface are at 300 K, without spin–orbit coupling. The plasma frequency is Drude's, unscreened. All electrons are taken to have one mean free path λ, which isn't calculated. Correlations that make electrons heavier are left out."], "structure": {"origin_choice": 2, "cell": {"a": 4.546, "c": 10.326}, "sites": [["La", "2c", 0.25, 0.25, 0.2488], ["Ni", "2c", 0.25, 0.25, 0.6183], ["Pd", "2a", 0.75, 0.25, 0], ["Sn", "2b", 0.75, 0.25, 0.5], ["Sn", "2c", 0.25, 0.25, 0.8611]], "relaxed_in": "r²SCAN", "starting_structure": "a guess, made by putting other elements into another crystal's structure, and relaxing or resizing it with learned potentials"}, "values": {"plasma_frequency_eV": 4.46, "rms_fermi_velocity_1e5_m_per_s": 5.45, "resistivity_times_mean_free_path_1e-16_ohm_m2": 14.0, "lowest_plasma_frequency_eV": 3.82, "highest_plasma_frequency_eV": 4.75, "resistivity_times_mean_free_path_along_best_axis_1e-16_ohm_m2": 12.4, "resistivity_times_mean_free_path_along_worst_axis_1e-16_ohm_m2": 18.7}, "ground_state": {"method": "r²SCAN", "program": "dft", "energy_above_hull_meV_per_atom": 0, "magnetic_order": "none"}, "notes_on_the_results": {"notes": ["The plasma frequency is 4.75 eV in the ab plane and 3.82 along c, with a root mean square of 4.46. On their own k-mesh, these sums have 0.55 states per eV and atom at the Fermi level.", "The resistivity times λ is 12.4 × 10⁻¹⁶ Ω m² in the ab plane and 18.7 along c, with a harmonic mean of 14.0."]}, "run_times": {"this_property": ["r²SCAN single point with band energies (10 atoms, 216 k-points, bands at 50 k-points): 24 s on 4 vCPUs (AMD EPYC).", "r²SCAN single point with band energies, 6 runs (10 atoms, 216 k-points): from 11 s (bands at 105 k-points) to 28 s (bands at 605 k-points) on 16 vCPUs (AMD EPYC), summing to 2.1 min.", "BoltzTraP2, band interpolation and Boltzmann transport, 4 runs (10 atoms, 7 bands): from 4 s (105 irreducible k-points) to 6 s (605 irreducible k-points) on 4 vCPUs (AMD EPYC), summing to 20 s.", "Together these used 37 vCPU-minutes."]}}